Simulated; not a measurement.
{"series": "Core-level shifts of the host's atoms around native defects in zinc-blende GaAs", "what_changes": "the defect, its site and its charge", "about": "These values are gathered from the members' own records, and the series may have further members that aren't given here. A pair of members is compared in the methods that have both. The methods disagree on it if two put it in opposite orders, each by more than any stated margin, and it's otherwise too close to tell if one is within that margin. Signs are counted likewise. A percentage is null where the mean size is within the margin. Agreement between methods doesn't show that they're right.", "quantities": [{"quantity": "the Ga 2p shift of the defect's own Ga, or else of the one whose bonds it changes most, or if our count of bonds finds none, of the one within 5.5 Å that has the largest initial-state shift, against its own site in the perfect crystal (or, if it's on none, the mean of the sites), in eV", "methods_and_checks": ["Each is a ΔSCF shift in VASP, with a whole core hole, on r²SCAN's structure in a cell of 216 sites, and is positive for a higher binding energy. A small v is a vacancy. This method missed its lab check: r²SCAN's shifts of hosts' atoms were a mean 56% off those measured for the same bonds at surfaces, at interfaces and in films, mostly too large at charged defects and too small at neutral ones, and its shifts of guests were 89% off. That of Si–H in silicon had the wrong sign, and no metal's line was checked. With one k-point, atoms that should be alike beside a deep defect in silicon can differ in their places and shifts, and the most shifted of them is the one given. This host's narrow gap probably gives it the same error."], "members": [{"member": "As_Ga(+2)", "note": "The Ga is on or near a site of its own, 4.1 Å from the nearest part of the defect, and has 4 As at 2.43 to 2.51 Å. It was chosen for its initial-state shift.", "r²SCAN": 0.51, "HSE06": 0.53, "PBEsol": 0.48}, {"member": "As_Ga(0)", "note": "The Ga is on or near a site of its own, 4.0 Å from the nearest part of the defect, and has 4 As at 2.45 Å. It was chosen for its initial-state shift.", "r²SCAN": 0.03, "HSE06": 0.03, "PBEsol": 0.04}, {"member": "As_Ga–As_Ga(+2)", "note": "The Ga is on or near a site of its own, 4.1 Å from the nearest part of the defect, and has 4 As at 2.42 to 2.50 Å. It was chosen for its initial-state shift.", "r²SCAN": 0.62, "HSE06": 0.64, "PBEsol": 0.57}, {"member": "As_Ga–Ga_As(0)", "note": "The Ga is part of the defect itself, on no site of Ga's own or sharing one, and has 3 Ga at 2.38 to 2.39 Å and 1 As at 2.49 Å.", "r²SCAN": -1.13, "HSE06": -1.17, "PBEsol": -0.97}, {"member": "As_Ga–v_Ga(-1)", "note": "The Ga is on or near a site of its own, 3.9 Å from the nearest part of the defect, and has 4 As at 2.42 to 2.48 Å. It was chosen for its initial-state shift.", "r²SCAN": -0.5, "HSE06": -0.51, "PBEsol": -0.46}, {"member": "As_i(+1)", "note": "The Ga is on or near a site of its own, 2.3 Å from the nearest part of the defect, and has 3 As at 2.30 to 2.37 Å.", "r²SCAN": 0.47, "HSE06": 0.51, "PBEsol": 0.41}, {"member": "As_i(-1)", "note": "The Ga is on or near a site of its own, 2.3 Å from the nearest part of the defect, and has 4 As at 2.34 to 2.49 Å. It was chosen for its initial-state shift.", "r²SCAN": -0.58, "HSE06": -0.59, "PBEsol": -0.53}, {"member": "Ga_As(-2)", "note": "The Ga is part of the defect itself, on no site of Ga's own or sharing one, and has 4 Ga at 2.36 Å.", "r²SCAN": -2.28, "HSE06": -2.34, "PBEsol": -2.0}, {"member": "Ga_As–Ga_As(-2)", "note": "The Ga is part of the defect itself, on no site of Ga's own or sharing one, and has 4 Ga at 2.37 to 2.50 Å. With the hole the far atoms feel only part of the charge that they do of a hole in the perfect crystal (72% in r²SCAN, 72% in HSE06 and 50% in PBEsol). So some charge may have fallen towards that hole, or another final state may lie close by, and this shift is less sure.", "r²SCAN": -1.66, "HSE06": -1.65, "PBEsol": -1.48}, {"member": "Ga_As–v_As(+1)", "note": "The Ga is part of the defect itself, on no site of Ga's own or sharing one, and has 3 Ga at 2.42 to 2.48 Å. Another Ga shifts the other way, by +0.53 eV in r²SCAN. With the hole the far atoms feel only part of the charge that they do of a hole in the perfect crystal (72% in r²SCAN and 67% in PBEsol). So some charge may have fallen towards that hole, or another final state may lie close by, and this shift is less sure.", "r²SCAN": -0.4, "HSE06": -0.34, "PBEsol": -0.36}, {"member": "Ga_As–v_As(-1)", "note": "The Ga is part of the defect itself, on no site of Ga's own or sharing one, and has 4 Ga at 2.34 to 2.42 Å.", "r²SCAN": -1.8, "HSE06": -1.85, "PBEsol": -1.58}, {"member": "Ga_i(+1)", "note": "The Ga is part of the defect itself, on no site of Ga's own or sharing one, and has 4 Ga at 2.64 Å and 6 As at 2.88 Å.", "r²SCAN": 0.1, "HSE06": 0.1, "PBEsol": 0.08}, {"member": "v_As(+1)", "note": "The Ga is on or near a site of its own, 2.0 Å from the nearest part of the defect, and has 3 As at 2.50 to 2.60 Å and 1 Ga at 3.01 Å. With the hole the far atoms feel only part of the charge that they do of a hole in the perfect crystal (73% in PBEsol). So some charge may have fallen towards that hole, or another final state may lie close by, and this shift is less sure.", "r²SCAN": 0.01, "HSE06": 0.07, "PBEsol": 0.0}, {"member": "v_As(+3)", "note": "The Ga is on or near a site of its own, 3.0 Å from the nearest part of the defect, and has 3 As at 2.39 Å. With the hole the lowest empty level lies only 0.15 eV in r²SCAN and 0.07 eV in PBEsol above the highest filled one, at this k-point. So some charge may have fallen towards that hole, or another final state may lie close by, and this shift is less sure.", "r²SCAN": 1.19, "HSE06": 1.28, "PBEsol": 1.1}, {"member": "v_As(-1)", "note": "The Ga is on or near a site of its own, 2.1 Å from the nearest part of the defect, and has 3 As at 2.49 to 2.70 Å and 1 Ga at 2.78 Å.", "r²SCAN": -0.48, "HSE06": -0.43, "PBEsol": -0.48}, {"member": "v_As–v_Ga(-2)", "note": "The Ga is on or near a site of its own, 2.0 Å from the nearest part of the defect, and has 3 As at 2.51 to 2.63 Å and 1 Ga at 2.92 Å.", "r²SCAN": -0.56, "HSE06": -0.51, "PBEsol": -0.55}, {"member": "v_As–v_Ga(0)", "note": "The Ga is on or near a site of its own, 3.0 Å from the nearest part of the defect, and has 3 As at 2.39 to 2.40 Å. With the hole the lowest empty level lies only 0.11 eV in r²SCAN and 0.05 eV in PBEsol above the highest filled one, at this k-point. So some charge may have fallen towards that hole, or another final state may lie close by, and this shift is less sure.", "r²SCAN": 0.64, "HSE06": 0.72, "PBEsol": 0.57}, {"member": "v_Ga(-3)", "note": "The Ga is on or near a site of its own, 3.9 Å from the nearest part of the defect, and has 4 As at 2.42 to 2.49 Å. It was chosen for its initial-state shift.", "r²SCAN": -0.83, "HSE06": -0.84, "PBEsol": -0.77}], "agreement": {"margin": 0.1, "all methods": {"on_each_member's_sign": {"agree": 15, "disagree": 0, "too_close_to_tell": 3}, "on_each_pair's_order": {"agree": 137, "disagree": 0, "too_close_to_tell": 16}}, "HSE06 against r²SCAN": {"on_each_member's_sign": {"agree": 15, "disagree": 0, "too_close_to_tell": 3}, "on_each_pair's_order": {"agree": 140, "disagree": 0, "too_close_to_tell": 13}, "mean_difference": 0.0167, "mean_absolute_difference_as_percent_of_the_mean_size": 4.8, "mean_absolute_difference_in_changes_between_members_as_percent_of_their_mean_size": 4.7}, "PBEsol against r²SCAN": {"on_each_member's_sign": {"agree": 15, "disagree": 0, "too_close_to_tell": 3}, "on_each_pair's_order": {"agree": 137, "disagree": 0, "too_close_to_tell": 16}, "mean_difference": 0.04, "mean_absolute_difference_as_percent_of_the_mean_size": 10.0, "mean_absolute_difference_in_changes_between_members_as_percent_of_their_mean_size": 10.8}}}, {"quantity": "the As 3d shift of any As that is bonded to H, or else of the defect's own As, or else of the one whose bonds it changes most, or if our count of bonds finds none, of the one within 5.5 Å that has the largest initial-state shift, against its own site in the perfect crystal (or, if it's on none, the mean of the sites), in eV", "methods_and_checks": ["Each is a ΔSCF shift in VASP, with a whole core hole, on r²SCAN's structure in a cell of 216 sites, and is positive for a higher binding energy. A small v is a vacancy. This method missed its lab check: r²SCAN's shifts of hosts' atoms were a mean 56% off those measured for the same bonds at surfaces, at interfaces and in films, mostly too large at charged defects and too small at neutral ones, and its shifts of guests were 89% off. That of Si–H in silicon had the wrong sign, and no metal's line was checked. This PAW file for As freezes the shallow 3d shell that holds the hole, which can put its shifts off, above all beside O or F. With one k-point, atoms that should be alike beside a deep defect in silicon can differ in their places and shifts, and the most shifted of them is the one given. This host's narrow gap probably gives it the same error."], "members": [{"member": "As_Ga(0)", "note": "The As is part of the defect itself, on no site of As's own or sharing one, and has 4 As at 2.57 to 2.61 Å. With the hole the far atoms feel only part of the charge that they do of a hole in the perfect crystal (67% in PBEsol). So some charge may have fallen towards that hole, or another final state may lie close by, and this shift is less sure.", "r²SCAN": 0.75, "HSE06": 0.83, "PBEsol": 0.66}, {"member": "As_Ga–As_Ga(+2)", "note": "The As is part of the defect itself, on no site of As's own or sharing one, and has 4 As at 2.47 to 2.51 Å. With the hole the far atoms feel only part of the charge that they do of a hole in the perfect crystal (66% in r²SCAN and 74% in HSE06). So some charge may have fallen towards that hole, or another final state may lie close by, and this shift is less sure.", "r²SCAN": 1.62, "HSE06": 1.65}, {"member": "As_Ga–Ga_As(0)", "note": "The As is part of the defect itself, on no site of As's own or sharing one, and has 1 Ga at 2.49 Å and 3 As at 2.49 Å.", "r²SCAN": 1.37, "HSE06": 1.43, "PBEsol": 1.21}, {"member": "As_Ga–v_Ga(-1)", "note": "The As is part of the defect itself, on no site of As's own or sharing one, and has 4 As at 2.49 to 2.51 Å. Another As shifts the other way, by -0.93 eV in r²SCAN. With the hole the lowest empty level lies only 0.06 eV in r²SCAN above the highest filled one, at this k-point, and the far atoms feel only part of the charge that they do of a hole in the perfect crystal (70% in r²SCAN). So some charge may have fallen towards that hole, or another final state may lie close by, and this shift is less sure.", "r²SCAN": 1.52, "HSE06": 1.59}, {"member": "As_i(+1)", "note": "The As is part of the defect itself, on no site of As's own or sharing one, and has 1 Ga at 2.30 Å and 2 As at 2.43 Å.", "r²SCAN": 0.38, "HSE06": 0.4, "PBEsol": 0.32}, {"member": "As_i(-1)", "note": "The As is part of the defect itself, on no site of As's own or sharing one, and has 2 Ga at 2.34 to 2.38 Å and 1 As at 2.37 Å.", "r²SCAN": -1.19, "HSE06": -1.22, "PBEsol": -1.06}, {"member": "Ga_As(-2)", "note": "The As is on or near a site of its own, 4.0 Å from the nearest part of the defect, and has 4 Ga at 2.43 to 2.49 Å. It was chosen for its initial-state shift.", "r²SCAN": -0.56, "HSE06": -0.57, "PBEsol": -0.52}, {"member": "Ga_As–Ga_As(-2)", "note": "The As is on or near a site of its own, 3.9 Å from the nearest part of the defect, and has 4 Ga at 2.40 to 2.46 Å. It was chosen for its initial-state shift.", "r²SCAN": -0.71, "HSE06": -0.73, "PBEsol": -0.66}, {"member": "Ga_As–v_As(+1)", "note": "The As is on or near a site of its own, 4.6 Å from the nearest part of the defect, and has 4 Ga at 2.41 to 2.50 Å. It was chosen for its initial-state shift.", "r²SCAN": 0.32, "HSE06": 0.34, "PBEsol": 0.29}, {"member": "Ga_As–v_As(-1)", "note": "The As is on or near a site of its own, 4.0 Å from the nearest part of the defect, and has 4 Ga at 2.43 to 2.47 Å. It was chosen for its initial-state shift.", "r²SCAN": -0.37, "HSE06": -0.38, "PBEsol": -0.34}, {"member": "Ga_i(+1)", "note": "The As is on or near a site of its own, 2.9 Å from the nearest part of the defect, and has 5 Ga at 2.46 to 2.88 Å. It was chosen for its initial-state shift.", "r²SCAN": 0.28, "HSE06": 0.29, "PBEsol": 0.26}, {"member": "v_As(+1)", "note": "The As is on or near a site of its own, 4.0 Å from the nearest part of the defect, and has 4 Ga at 2.40 to 2.49 Å. It was chosen for its initial-state shift.", "r²SCAN": 0.36, "HSE06": 0.38, "PBEsol": 0.32}, {"member": "v_As(+3)", "note": "The As is on or near a site of its own, 4.1 Å from the nearest part of the defect, and has 4 Ga at 2.39 to 2.50 Å. It was chosen for its initial-state shift.", "r²SCAN": 0.77, "HSE06": 0.79, "PBEsol": 0.72}, {"member": "v_As(-1)", "note": "The As is on or near a site of its own, 4.0 Å from the nearest part of the defect, and has 4 Ga at 2.44 to 2.49 Å. It was chosen for its initial-state shift.", "r²SCAN": -0.39, "HSE06": -0.39, "PBEsol": -0.37}, {"member": "v_As–v_Ga(-2)", "note": "The As is on or near a site of its own, 2.2 Å from the nearest part of the defect, and has 3 Ga at 2.41 to 2.42 Å.", "r²SCAN": -1.19, "HSE06": -1.21, "PBEsol": -1.09}, {"member": "v_As–v_Ga(0)", "note": "The As is on or near a site of its own, 2.2 Å from the nearest part of the defect, and has 3 Ga at 2.41 to 2.44 Å.", "r²SCAN": -0.76, "HSE06": -0.77, "PBEsol": -0.67}, {"member": "v_Ga(-3)", "note": "The As is on or near a site of its own, 2.2 Å from the nearest part of the defect, and has 3 Ga at 2.42 Å.", "r²SCAN": -1.32, "HSE06": -1.34, "PBEsol": -1.19}], "agreement": {"margin": 0.1, "all methods": {"on_each_member's_sign": {"agree": 17, "disagree": 0}, "on_each_pair's_order": {"agree": 124, "disagree": 0, "too_close_to_tell": 12}}, "HSE06 against r²SCAN": {"on_each_member's_sign": {"agree": 17, "disagree": 0}, "on_each_pair's_order": {"agree": 125, "disagree": 0, "too_close_to_tell": 11}, "mean_difference": 0.0124, "mean_absolute_difference_as_percent_of_the_mean_size": 3.2, "mean_absolute_difference_in_changes_between_members_as_percent_of_their_mean_size": 3.3}, "PBEsol against r²SCAN": {"on_each_member's_sign": {"agree": 15, "disagree": 0}, "on_each_pair's_order": {"agree": 94, "disagree": 0, "too_close_to_tell": 11}, "mean_difference": 0.00933, "mean_absolute_difference_as_percent_of_the_mean_size": 9.7, "mean_absolute_difference_in_changes_between_members_as_percent_of_their_mean_size": 10.2}}}]}